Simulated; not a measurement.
{"formula": "Sr2Y2Si2O", "space_group": "I4/mmm", "property": "Bader charges", "method": {"name": "r²SCAN, with Bader's analysis of the density", "program": "our DFT code", "known_error": "In our tests on over 100 crystals, our DFT code's and VASP's mean charges of an element differed by 0.01 e in the median, and by about 0.3 e at most, in perchlorates, where our DFT code's match a calculation with all the electrons."}, "notes": ["A Bader charge is not an oxidation state: in a salt it's usually smaller, and in an alloy it also counts how the atoms share the space.", "Our own script averages the atoms' charges, and gives any maximum of the density on a bond between two like atoms of a non-metal or metalloid to those atoms.", "Electrons between the atoms, as in an electride, count as an atom's unless the density has a maximum there."], "caution": "The crystal's structure or ground state is in some doubt; see the notes after the results.", "structure": {"cell": {"a": 4.638, "c": 16.476}, "sites": [["Sr", "4e", 0, 0, 0.1752], ["Y", "4c", 0, 0.5, 0], ["Si", "4e", 0, 0, 0.3778], ["O", "2a", 0, 0, 0]], "relaxed_in": "r²SCAN", "starting_structure": "a guess, made by putting other elements into a known structure and scaling its cell"}, "values": {"mean_charges_e": {"Sr": 1.37, "Y": 1.7, "Si": -2.31, "O": -1.52}, "mean_basin_volumes_Å3": {"Sr": 21.8, "Y": 15.6, "Si": 44.1, "O": 14.2}}, "ground_state": {"method": "r²SCAN", "program": "our DFT code", "energy_above_hull_meV_per_atom": 0, "magnetic_order": "none"}, "notes_on_the_results": {"notes": ["The remaining notes are on the crystal's structure and ground state.", "The ground state's bands, in r²SCAN, touch or overlap only slightly, and that functional can close a real gap."]}, "run_times": {"this_property": ["Our DFT code, r²SCAN single point with Bader charges (7 atoms, 512 k-points): 13 s on 4 vCPUs (AMD EPYC)."]}}